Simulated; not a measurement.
{"series": "On fluorinated monoclinic HfO₂(-111), with 18.3 F per nm², one Hf atom takes one NH₃ after another", "what_changes": "their number", "about": "These values are gathered from the members' own records, and the series may have further members that aren't given here. A pair of members is compared in the methods that have both. The methods disagree on it if two put it in opposite orders, each by more than any stated margin, and it's otherwise too close to tell if one is within that margin. Signs are counted likewise. A percentage is null where the mean size is within the margin. Agreement between methods doesn't show that they're right.", "quantities": [{"quantity": "the energy to take up the last ligand, in eV", "methods_and_checks": ["A model of a step in thermal atomic layer etching. Materials and reagents are varied systematically, so this pair needn't be a known or workable etch. Each value is the energy of its equation's right side less the left, so a large positive one is a very unfavourable step. What isn't in square brackets is a gas. Each gas is the one written molecule, though some would condense or form dimers, as those of Al and Ga do strongly. Plane-wave PAW DFT, with no zero-point terms. Learned potentials proposed the structures, r²SCAN+rVV10 converged them, and any other method is a single point on those. RPBE has no dispersion term, so can put a state that dispersion binds, as it does a large adsorbed molecule, far too high. This sort of step hasn't been checked against measurements on surfaces. With two or more ligands on the atom, one search alone can miss a far lower form. "], "members": [{"member": "1", "note": "[surface] + NH₃ → [Hf with 1 NH₃]. It starts from a rebuilt surface, 1.19 eV below the prepared one in r²SCAN+rVV10, in which the Hf atom has already come out onto the surface, 6.3 Å from its site, and has 6 F as neighbours. An O and an F have also traded sites 8 Å from that atom, which gives 0.2 eV of that gain. With 1 NH₃, 1 of the surface's own O has changed site. That state's energy includes this, on which the methods can differ much. The whole face can rebuild to a lower form. Its own record lists a doubt.", "r²SCAN+rVV10": -1.71, "HSE06-D3(BJ)": -1.58, "rev-vdW-DF2": -1.38, "RPBE": -0.34, "ωB97M-V": -1.7}, {"member": "2", "note": "[Hf with 1 NH₃] + NH₃ → [Hf with 2 NH₃]. It starts from a rebuilt surface, 1.19 eV below the prepared one in r²SCAN+rVV10, in which the Hf atom has already come out onto the surface, 6.3 Å from its site, and has 6 F as neighbours. An O and an F have also traded sites 8 Å from that atom, which gives 0.2 eV of that gain. With 1 NH₃, 1 of the surface's own O has changed site. That state's energy includes this, on which the methods can differ much. With 2 NH₃, 1 of the surface's own O has changed site. That state's energy includes this, on which the methods can differ much. With 2 NH₃, the Hf atom has moved 2.0 Å from its place in the rebuilt surface. The whole face can rebuild to a lower form. Its own record lists a doubt.", "r²SCAN+rVV10": -1.26, "HSE06-D3(BJ)": -1.17, "rev-vdW-DF2": -1.07, "RPBE": -0.47, "ωB97M-V": -1.2}], "agreement": {"margin": 0.03, "all methods but RPBE": {"on_each_member's_sign": {"agree": 2, "disagree": 0}, "on_each_pair's_order": {"agree": 1, "disagree": 0}}, "all methods": {"on_each_member's_sign": {"agree": 2, "disagree": 0}, "on_each_pair's_order": {"agree": 0, "disagree": 1}}, "HSE06-D3(BJ) against r²SCAN+rVV10": {"on_each_member's_sign": {"agree": 2, "disagree": 0}, "on_each_pair's_order": {"agree": 1, "disagree": 0}, "mean_difference": 0.11, "mean_absolute_difference_as_percent_of_the_mean_size": 7.4, "mean_absolute_difference_in_changes_between_members_as_percent_of_their_mean_size": 8.9}, "rev-vdW-DF2 against r²SCAN+rVV10": {"on_each_member's_sign": {"agree": 2, "disagree": 0}, "on_each_pair's_order": {"agree": 1, "disagree": 0}, "mean_difference": 0.26, "mean_absolute_difference_as_percent_of_the_mean_size": 17.5, "mean_absolute_difference_in_changes_between_members_as_percent_of_their_mean_size": 31.1}, "ωB97M-V against r²SCAN+rVV10": {"on_each_member's_sign": {"agree": 2, "disagree": 0}, "on_each_pair's_order": {"agree": 1, "disagree": 0}, "mean_difference": 0.035, "mean_absolute_difference_as_percent_of_the_mean_size": 2.4, "mean_absolute_difference_in_changes_between_members_as_percent_of_their_mean_size": 11.1}, "RPBE against r²SCAN+rVV10": {"on_each_member's_sign": {"agree": 2, "disagree": 0}, "on_each_pair's_order": {"agree": 0, "disagree": 1}, "mean_difference": 1.08, "mean_absolute_difference_as_percent_of_the_mean_size": 72.7, "mean_absolute_difference_in_changes_between_members_as_percent_of_their_mean_size": 128.9}}}, {"quantity": "the energy for the atom to leave with its ligands, in eV", "methods_and_checks": ["A model of a step in thermal atomic layer etching. Materials and reagents are varied systematically, so this pair needn't be a known or workable etch. Each value is the energy of its equation's right side less the left, so a large positive one is a very unfavourable step. What isn't in square brackets is a gas. Each gas is the one written molecule, though some would condense or form dimers, as those of Al and Ga do strongly. Plane-wave PAW DFT, with no zero-point terms. Learned potentials proposed the structures, r²SCAN+rVV10 converged them, and any other method is a single point on those. RPBE has no dispersion term, so can put a state that dispersion binds, as it does a large adsorbed molecule, far too high. This sort of step hasn't been checked against measurements on surfaces. With two or more ligands on the atom, one search alone can miss a far lower form. "], "members": [{"member": "1", "note": "[Hf with 1 NH₃] → [vacancy] + HfF₄(NH₃). It starts from a rebuilt surface, 1.19 eV below the prepared one in r²SCAN+rVV10, in which the Hf atom has already come out onto the surface, 6.3 Å from its site, and has 6 F as neighbours. An O and an F have also traded sites 8 Å from that atom, which gives 0.2 eV of that gain. With 1 NH₃, 1 of the surface's own O has changed site. That state's energy includes this, on which the methods can differ much. The whole face can rebuild to a lower form. Its own record lists a doubt.", "r²SCAN+rVV10": 3.36, "HSE06-D3(BJ)": 3.11, "rev-vdW-DF2": 2.58, "RPBE": 0.63, "ωB97M-V": 3.45}, {"member": "2", "note": "[Hf with 2 NH₃] → [vacancy] + HfF₄(NH₃)₂. It starts from a rebuilt surface, 1.19 eV below the prepared one in r²SCAN+rVV10, in which the Hf atom has already come out onto the surface, 6.3 Å from its site, and has 6 F as neighbours. An O and an F have also traded sites 8 Å from that atom, which gives 0.2 eV of that gain. With 2 NH₃, 1 of the surface's own O has changed site. That state's energy includes this, on which the methods can differ much. With 2 NH₃, the Hf atom has moved 2.0 Å from its place in the rebuilt surface. The whole face can rebuild to a lower form. Its own record lists a doubt.", "r²SCAN+rVV10": 3.7, "HSE06-D3(BJ)": 3.44, "rev-vdW-DF2": 2.86, "RPBE": 0.6, "ωB97M-V": 3.74}], "agreement": {"margin": 0.03, "all methods but RPBE": {"on_each_member's_sign": {"agree": 2, "disagree": 0}, "on_each_pair's_order": {"agree": 1, "disagree": 0}}, "all methods": {"on_each_member's_sign": {"agree": 2, "disagree": 0}, "on_each_pair's_order": {"agree": 0, "disagree": 0, "too_close_to_tell": 1}}, "HSE06-D3(BJ) against r²SCAN+rVV10": {"on_each_member's_sign": {"agree": 2, "disagree": 0}, "on_each_pair's_order": {"agree": 1, "disagree": 0}, "mean_difference": -0.255, "mean_absolute_difference_as_percent_of_the_mean_size": 7.2, "mean_absolute_difference_in_changes_between_members_as_percent_of_their_mean_size": 2.9}, "rev-vdW-DF2 against r²SCAN+rVV10": {"on_each_member's_sign": {"agree": 2, "disagree": 0}, "on_each_pair's_order": {"agree": 1, "disagree": 0}, "mean_difference": -0.81, "mean_absolute_difference_as_percent_of_the_mean_size": 22.9, "mean_absolute_difference_in_changes_between_members_as_percent_of_their_mean_size": 17.6}, "ωB97M-V against r²SCAN+rVV10": {"on_each_member's_sign": {"agree": 2, "disagree": 0}, "on_each_pair's_order": {"agree": 1, "disagree": 0}, "mean_difference": 0.065, "mean_absolute_difference_as_percent_of_the_mean_size": 1.8, "mean_absolute_difference_in_changes_between_members_as_percent_of_their_mean_size": 14.7}, "RPBE against r²SCAN+rVV10": {"on_each_member's_sign": {"agree": 2, "disagree": 0}, "on_each_pair's_order": {"agree": 0, "disagree": 0, "too_close_to_tell": 1}, "mean_difference": -2.92, "mean_absolute_difference_as_percent_of_the_mean_size": 82.6, "mean_absolute_difference_in_changes_between_members_as_percent_of_their_mean_size": 108.8}}}, {"quantity": "the energy of the whole removal from this site, in eV", "methods_and_checks": ["A model of a step in thermal atomic layer etching. Materials and reagents are varied systematically, so this pair needn't be a known or workable etch. Each value is the energy of its equation's right side less the left, so a large positive one is a very unfavourable step. What isn't in square brackets is a gas. Each gas is the one written molecule, though some would condense or form dimers, as those of Al and Ga do strongly. Plane-wave PAW DFT, with no zero-point terms. Learned potentials proposed the structures, r²SCAN+rVV10 converged them, and any other method is a single point on those. RPBE has no dispersion term, so can put a state that dispersion binds, as it does a large adsorbed molecule, far too high. This sort of step hasn't been checked against measurements on surfaces. With two or more ligands on the atom, one search alone can miss a far lower form. "], "members": [{"member": "1", "note": "[surface] + NH₃ → [vacancy] + HfF₄(NH₃). It starts from a rebuilt surface, 1.19 eV below the prepared one in r²SCAN+rVV10, in which the Hf atom has already come out onto the surface, 6.3 Å from its site, and has 6 F as neighbours. An O and an F have also traded sites 8 Å from that atom, which gives 0.2 eV of that gain. The whole face can rebuild to a lower form. Its own record lists a doubt.", "r²SCAN+rVV10": 1.65, "HSE06-D3(BJ)": 1.53, "rev-vdW-DF2": 1.2, "RPBE": 0.29, "ωB97M-V": 1.75}, {"member": "2", "note": "[surface] + 2 NH₃ → [vacancy] + HfF₄(NH₃)₂. It starts from a rebuilt surface, 1.19 eV below the prepared one in r²SCAN+rVV10, in which the Hf atom has already come out onto the surface, 6.3 Å from its site, and has 6 F as neighbours. An O and an F have also traded sites 8 Å from that atom, which gives 0.2 eV of that gain. The whole face can rebuild to a lower form. Its own record lists a doubt.", "r²SCAN+rVV10": 0.73, "HSE06-D3(BJ)": 0.69, "rev-vdW-DF2": 0.41, "RPBE": -0.22, "ωB97M-V": 0.84}], "agreement": {"margin": 0.03, "all methods but RPBE": {"on_each_member's_sign": {"agree": 2, "disagree": 0}, "on_each_pair's_order": {"agree": 1, "disagree": 0}}, "all methods": {"on_each_member's_sign": {"agree": 1, "disagree": 1}, "on_each_pair's_order": {"agree": 1, "disagree": 0}}, "HSE06-D3(BJ) against r²SCAN+rVV10": {"on_each_member's_sign": {"agree": 2, "disagree": 0}, "on_each_pair's_order": {"agree": 1, "disagree": 0}, "mean_difference": -0.08, "mean_absolute_difference_as_percent_of_the_mean_size": 6.7, "mean_absolute_difference_in_changes_between_members_as_percent_of_their_mean_size": 8.7}, "rev-vdW-DF2 against r²SCAN+rVV10": {"on_each_member's_sign": {"agree": 2, "disagree": 0}, "on_each_pair's_order": {"agree": 1, "disagree": 0}, "mean_difference": -0.385, "mean_absolute_difference_as_percent_of_the_mean_size": 32.4, "mean_absolute_difference_in_changes_between_members_as_percent_of_their_mean_size": 14.1}, "ωB97M-V against r²SCAN+rVV10": {"on_each_member's_sign": {"agree": 2, "disagree": 0}, "on_each_pair's_order": {"agree": 1, "disagree": 0}, "mean_difference": 0.105, "mean_absolute_difference_as_percent_of_the_mean_size": 8.8, "mean_absolute_difference_in_changes_between_members_as_percent_of_their_mean_size": 1.1}, "RPBE against r²SCAN+rVV10": {"on_each_member's_sign": {"agree": 1, "disagree": 1}, "on_each_pair's_order": {"agree": 1, "disagree": 0}, "mean_difference": -1.15, "mean_absolute_difference_as_percent_of_the_mean_size": 97.1, "mean_absolute_difference_in_changes_between_members_as_percent_of_their_mean_size": 44.6}}}]}